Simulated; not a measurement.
{"material": "Fm-3m CaO(100) on P2₁/c LaVO₄(010)", "family": "junctions of semiconductors and insulators", "design": {"substrate": "LaVO4", "film": "CaO", "fit": 1}, "method": "One abrupt interface between two stoichiometric slabs in vacuum, at 0 K, with the film strained to the substrate. Indices are on the axes of each space group's standard setting. Each crystal was relaxed beforehand in r²SCAN+rVV10 in VASP. The learned potential PET-MAD ranked its faces and endings, and with D3 chose the arrangement, and but for magnetic metals and some other magnets set the film's thinning and inner displacements and each slab's far face, which DFT holds as they are. r²SCAN+rVV10 in our DFT code (PAW, 480 eV, dipole correction) relaxed up to 6 Å on each side of the interface, and the same atoms of each slab alone, for up to three pairs of endings. The values are those of the pair with the highest work of separation less the cost of its two cuts, which is the potential's less what the bare slabs gain in DFT. Band edges are those of the unstrained bulk crystals in HSE06, plus any spin–orbit shift from r²SCAN in VASP, lined up by the atoms' potentials in each slab's middle, and followed to the interface along any field there.", "check_against_measurements": {"summary": "The valence offsets were compared with published measurements on 103 pairs, whatever face was measured, and the conduction offsets on 40, many of them derived from measured gaps. They were 0.91 and 0.93 eV off (root mean square). Half of the valence offsets were within 0.38 eV, but 19 missed by over 1 eV, and the worst by 3.9 eV. Sorted afterwards, those with a face that is said to be made neutral by a partly filled plane, or with a warning of a field, did no better than predicting no change, and those with a gap of over 6 eV were about 1.2 eV off. The work and the dipole are unchecked. About a fifth of the library was added after this comparison: most of its magnets, ordered alloys and semimetals, every crystal of over 24 atoms, and those with Pr, Nd or a noble gas.", "properties": {"valence offset": {"bar": "missed, with a mean error in a change of 0.92 eV, against a bar of 0.35 and 1.76 for predicting no change", "least_change_taken_as_resolved": "0.95 eV"}, "conduction offset": {"bar": "missed, with a mean error in a change of 0.70 eV, against a bar of 0.35 and 1.42 for predicting no change", "least_change_taken_as_resolved": "0.95 eV"}}}, "known_limit": "Our DFT code often warns that a k-mesh, which is shifted off Γ, lacks the crystal's symmetry. For 107 bulk crystals with that warning, the HSE06 gaps were within 0.1 eV of VASP's. Its effect on the slabs is untested.", "warnings": ["Nothing tests how far the two crystals would react in time, or whether this interface could be grown. Other faces, endings or oxygen contents can give very different values."], "caution": "Some of these results are doubtful; see the notes after them.", "substrate": {"formula": "LaVO4", "space_group": "P2_1/c", "lattice_lengths_A": [6.707, 7.258, 8.361], "face": "(010)", "cells_in_the_ending": 1, "outer_planes_before_relaxing": "O, O at 0.8 Å, LaVO at 1.2 Å, O at 1.6 Å (the cut goes through a plane of O₂, and leaves it partly filled, with O)", "on_the_relaxed_bare_face": "each element's outermost atom lies at a depth of 0.0 Å for O, 1.0 Å for V and 1.1 Å for La", "hse06_gap_eV": 5.12, "r2scan_rvv10_gap_without_spin_orbit_coupling_eV": 3.9, "spin_orbit_coupling_included": true, "bare_ionisation_energy_eV": 8.26, "bare_electron_affinity_eV": 3.14}, "film": {"formula": "CaO", "space_group": "Fm-3m", "lattice_lengths_A": [4.793, 4.793, 4.793], "face": "(100)", "cells_in_the_ending": 1, "outer_planes_before_relaxing": "CaO, CaO at 2.4 Å", "on_the_relaxed_bare_face": "each element's outermost atom lies at a depth of 0.0 Å for Ca and 0.0 Å for O", "note": "The lattice lengths are the unstrained crystal's, and the bare levels the strained film's.", "hse06_gap_eV": 5.31, "r2scan_rvv10_gap_without_spin_orbit_coupling_eV": 4.16, "spin_orbit_coupling_included": false, "bare_ionisation_energy_eV": 5.15, "bare_electron_affinity_eV": -0.16}, "fit": "8 cells of CaO(100) on 2 of LaVO₄(010), with [01-1] along [100], in 90.9 Å² and 248 atoms; the film is strained by +0.6% and −1.7% in the plane and +0.5% along its normal", "values": {"valence_offset_eV": 1.41, "conduction_offset_eV": 1.6, "work_of_separation_J_per_m2": 0.71, "shortest_distance_across_A": 1.97, "interface_dipole_eV": -1.7, "alignment": "staggered (type II), with the lower conduction edge in LaVO₄ and the higher valence edge in CaO"}, "standard_errors": {}, "definitions": {"valence_offset_eV": "The film's valence edge less the substrate's.", "conduction_offset_eV": "The film's conduction edge less the substrate's.", "work_of_separation_J_per_m2": "The energy to part the interface into two relaxed slabs, with the film still strained.", "shortest_distance_across_A": "The shortest distance between an atom of the substrate and one of the film.", "interface_dipole_eV": "How far joining raises the film's levels against the substrate's, from where a common vacuum level puts them."}, "search": ["the learned potential PET-MAD, with D3's dispersion, relaxed 32 placings, and has a work of separation of 0.77 J/m² for this one", "LaVO₄ ends, before relaxing and in one cell of its face, in O, O at 0.8 Å, LaVO at 1.2 Å, O at 1.6 Å (the cut goes through a plane of O₂, and leaves it partly filled, with O)", "CaO ends, before relaxing and in one cell of its face, in CaO, CaO at 2.4 Å"], "other_endings": [], "bonding": "shortest distance across 1.97 Å (O–V, the film's atom first); contacts within 1.17 times their covalent radii and 0.7 Å of both atoms' shortest: O–V 1.1 per nm² at 1.97 Å, Ca–O 6.6 per nm² at 2.21–2.62 Å, O–La 2.2 per nm² at 2.50–2.55 Å", "structure": {"cell_A": [[6.707, 0.0, 0.0], [3.082, 13.557, 0.0], [0.0, 0.0, 50.4]], "symbols": "O O O La V O O V La O O O O O O La V O O V La O O O O O O La V O O V La O O O O O O La V O O V La O O O O O O La V O O V La O O O O O O La V O O V La O O O O O O La V O O V La O O O O O O La V O O V La O O O O O O La V O O V La O O O O O O La V O O V La O O O Ca O Ca O Ca O Ca O Ca O Ca O Ca O Ca O Ca O Ca O Ca O Ca O Ca O Ca O Ca O Ca O Ca O Ca O Ca O Ca O Ca O Ca O Ca O Ca O Ca O Ca O Ca O Ca O Ca O Ca O Ca O Ca O Ca O Ca O Ca O Ca O Ca O Ca O Ca O Ca O Ca O Ca O Ca O Ca O Ca O Ca O Ca O Ca O Ca O Ca O Ca O Ca O Ca O Ca O Ca O Ca O Ca O Ca O Ca O Ca O Ca O Ca O Ca O Ca O", "substrate_atoms": 120, "positions_from_the_learned_potential_A": [[4.45, 5.15, 7.03], [6.93, 6.56, 7.59], [2.45, 2.8, 8.26], [2.39, 5.33, 8.16], [5.8, 5.4, 8.05], [6.85, 4.06, 8.32], [4.66, 0.9, 8.66], [3.54, 2.06, 9.31], [6.92, 1.87, 9.41], [5.06, 6.03, 9.49], [4.63, 3.22, 9.88], [2.43, 5.22, 10.55], [2.47, 1.5, 10.54], [6.99, 3.5, 11.28], [6.53, 0.8, 11.68], [4.69, 4.91, 11.66], [1.3, 4.76, 11.77], [6.9, 5.95, 12.21], [4.48, 2.6, 12.57], [5.57, 1.35, 12.98], [2.26, 1.51, 13.04], [2.26, 4.16, 13.05], [4.49, 0.11, 13.41], [4.87, 5.04, 14.16], [6.73, 1.73, 14.2], [7.11, 6.67, 14.95], [2.63, 2.62, 15.31], [2.64, 5.27, 15.32], [6.03, 5.43, 15.38], [7.12, 4.18, 15.78], [4.68, 0.79, 16.2], [3.58, 2.04, 16.61], [6.9, 1.88, 16.67], [5.08, 6.01, 16.68], [4.66, 3.28, 17.04], [2.47, 5.12, 17.79], [2.42, 1.66, 17.83], [6.94, 3.5, 18.58], [6.52, 0.77, 18.94], [4.7, 4.9, 18.94], [1.31, 4.74, 19.01], [6.93, 5.99, 19.37], [4.41, 2.59, 19.73], [5.55, 1.43, 20.2], [2.19, 1.5, 20.25], [2.27, 4.24, 20.34], [4.55, 0.24, 20.88], [5.01, 4.75, 21.67], [6.67, 1.99, 21.36], [7.16, 6.55, 22.1], [2.62, 2.59, 22.36], [2.73, 5.26, 22.61], [6.04, 5.51, 22.82], [7.07, 4.41, 23.68], [3.94, 0.82, 24.09], [2.84, 2.15, 23.98], [5.96, 2.16, 23.76], [4.88, 6.33, 23.78], [3.71, 3.61, 24.35], [1.3, 1.79, 24.58], [9.35, 11.93, 7.03], [5.12, 13.34, 7.59], [7.35, 9.58, 8.26], [7.28, 12.11, 8.16], [3.98, 12.18, 8.05], [5.04, 10.84, 8.32], [2.85, 7.68, 8.66], [8.44, 8.84, 9.31], [5.11, 8.64, 9.41], [3.25, 12.81, 9.49], [2.82, 10.0, 9.88], [7.32, 12.0, 10.55], [7.36, 8.27, 10.54], [5.18, 10.28, 11.28], [4.72, 7.58, 11.68], [2.88, 11.69, 11.66], [6.2, 11.53, 11.77], [5.08, 12.73, 12.21], [2.66, 9.37, 12.57], [3.76, 8.13, 12.98], [7.15, 8.29, 13.04], [7.16, 10.94, 13.05], [2.68, 6.89, 13.41], [3.06, 11.82, 14.16], [4.92, 8.51, 14.2], [5.29, 13.45, 14.95], [7.52, 9.4, 15.31], [7.53, 12.04, 15.32], [4.22, 12.21, 15.38], [5.31, 10.96, 15.78], [2.86, 7.57, 16.2], [8.48, 8.82, 16.61], [5.09, 8.66, 16.67], [3.26, 12.79, 16.68], [2.85, 10.06, 17.04], [7.37, 11.9, 17.79], [7.32, 8.43, 17.83], [5.13, 10.28, 18.58], [4.71, 7.55, 18.94], [2.89, 11.68, 18.94], [6.21, 11.52, 19.01], [5.12, 12.77, 19.36], [2.65, 9.34, 19.81], [3.81, 8.17, 20.24], [7.18, 8.28, 20.24], [7.18, 11.03, 20.32], [2.87, 6.87, 20.79], [3.02, 11.64, 21.54], [5.03, 8.69, 21.33], [5.19, 13.32, 22.07], [7.4, 9.5, 22.45], [7.41, 12.1, 22.64], [3.99, 12.34, 22.75], [4.98, 11.21, 23.65], [3.09, 8.22, 23.36], [8.4, 9.07, 23.79], [5.3, 8.82, 23.79], [9.51, 13.25, 23.6], [8.5, 10.66, 24.44], [7.37, 7.95, 24.53], [2.5, 2.23, 43.37], [0.86, 0.54, 43.34], [0.86, 0.54, 41.0], [2.5, 2.24, 40.99], [2.5, 2.24, 38.6], [0.86, 0.54, 38.6], [0.86, 0.54, 36.19], [2.5, 2.24, 36.19], [2.5, 2.24, 33.78], [0.86, 0.54, 33.78], [0.86, 0.54, 31.38], [2.5, 2.24, 31.38], [2.51, 2.23, 28.98], [0.84, 0.57, 28.98], [0.92, 0.51, 26.55], [2.62, 2.23, 26.75], [5.85, 2.23, 43.37], [4.21, 0.54, 43.34], [4.21, 0.54, 41.0], [5.85, 2.24, 40.99], [5.85, 2.24, 38.6], [4.21, 0.54, 38.6], [4.21, 0.54, 36.19], [5.85, 2.24, 36.19], [5.85, 2.24, 33.78], [4.21, 0.54, 33.78], [4.21, 0.54, 31.38], [5.85, 2.24, 31.38], [5.86, 2.23, 28.96], [4.24, 0.55, 29.01], [4.21, 0.49, 26.58], [5.86, 2.25, 26.26], [5.79, 5.62, 43.37], [4.14, 3.93, 43.34], [4.14, 3.93, 41.0], [5.78, 5.63, 40.99], [5.78, 5.63, 38.6], [4.14, 3.93, 38.6], [4.14, 3.93, 36.19], [5.78, 5.63, 36.19], [5.78, 5.63, 33.78], [4.14, 3.93, 33.78], [4.14, 3.93, 31.38], [5.78, 5.63, 31.38], [5.8, 5.61, 29.0], [4.17, 3.93, 29.02], [4.16, 3.97, 26.6], [5.81, 5.62, 26.75], [2.43, 5.62, 43.37], [7.49, 3.93, 43.34], [7.5, 3.93, 41.0], [2.43, 5.63, 40.99], [2.43, 5.63, 38.6], [7.5, 3.93, 38.6], [7.5, 3.93, 36.19], [2.43, 5.63, 36.19], [2.43, 5.63, 33.78], [7.5, 3.93, 33.78], [7.5, 3.93, 31.38], [2.43, 5.63, 31.38], [2.43, 5.6, 28.99], [7.49, 3.91, 28.97], [7.54, 3.96, 26.48], [2.42, 5.62, 26.68], [5.72, 9.01, 43.37], [4.07, 7.32, 43.34], [4.07, 7.32, 41.0], [5.72, 9.02, 40.99], [5.72, 9.02, 38.6], [4.07, 7.32, 38.6], [4.07, 7.32, 36.19], [5.72, 9.02, 36.19], [5.72, 9.02, 33.78], [4.07, 7.32, 33.78], [4.07, 7.32, 31.38], [5.72, 9.02, 31.38], [5.68, 9.03, 28.96], [4.08, 7.32, 28.98], [4.03, 7.24, 26.61], [5.52, 9.07, 26.26], [2.36, 9.01, 43.37], [7.43, 7.32, 43.34], [7.43, 7.32, 41.0], [2.36, 9.02, 40.99], [2.36, 9.02, 38.6], [7.43, 7.32, 38.6], [7.43, 7.32, 36.19], [2.36, 9.02, 36.19], [2.36, 9.02, 33.78], [7.43, 7.32, 33.78], [7.43, 7.32, 31.38], [2.36, 9.02, 31.38], [2.36, 9.02, 28.97], [7.4, 7.35, 29.01], [7.44, 7.25, 26.65], [2.38, 8.97, 26.7], [5.65, 12.4, 43.37], [4.01, 10.71, 43.34], [4.01, 10.71, 41.0], [5.65, 12.41, 40.99], [5.65, 12.41, 38.6], [4.01, 10.71, 38.6], [4.01, 10.71, 36.19], [5.65, 12.41, 36.19], [5.65, 12.41, 33.78], [4.01, 10.71, 33.78], [4.01, 10.71, 31.38], [5.65, 12.41, 31.38], [5.64, 12.4, 28.97], [4.02, 10.7, 28.99], [3.89, 10.8, 26.47], [5.65, 12.39, 26.68], [9.0, 12.4, 43.37], [7.36, 10.71, 43.34], [7.36, 10.71, 41.0], [9.0, 12.41, 40.99], [9.0, 12.41, 38.6], [7.36, 10.71, 38.6], [7.36, 10.71, 36.19], [9.0, 12.41, 36.19], [9.0, 12.41, 33.78], [7.36, 10.71, 33.78], [7.36, 10.71, 31.38], [9.0, 12.41, 31.38], [9.0, 12.41, 29.0], [7.33, 10.69, 28.97], [7.37, 10.75, 26.56], [9.0, 12.46, 26.75]], "relaxed_positions_A": [[4.45, 5.15, 7.03], [6.93, 6.56, 7.59], [2.45, 2.8, 8.26], [2.39, 5.33, 8.16], [5.8, 5.4, 8.05], [6.85, 4.06, 8.32], [4.66, 0.9, 8.66], [3.54, 2.06, 9.31], [6.92, 1.87, 9.41], [5.06, 6.03, 9.49], [4.63, 3.22, 9.88], [2.43, 5.22, 10.55], [2.47, 1.5, 10.54], [6.99, 3.5, 11.28], [6.53, 0.8, 11.68], [4.69, 4.91, 11.66], [1.3, 4.76, 11.77], [6.9, 5.95, 12.21], [4.48, 2.6, 12.57], [5.57, 1.35, 12.98], [2.26, 1.51, 13.04], [2.26, 4.16, 13.05], [4.49, 0.11, 13.41], [4.87, 5.04, 14.16], [6.73, 1.73, 14.2], [7.11, 6.67, 14.95], [2.63, 2.62, 15.31], [2.64, 5.27, 15.32], [6.03, 5.43, 15.38], [7.12, 4.18, 15.78], [4.68, 0.79, 16.2], [3.58, 2.04, 16.61], [6.9, 1.88, 16.67], [5.08, 6.01, 16.68], [4.66, 3.28, 17.04], [2.47, 5.12, 17.79], [2.42, 1.66, 17.83], [6.94, 3.5, 18.58], [6.52, 0.77, 18.94], [4.7, 4.9, 18.94], [1.31, 4.74, 19.01], [6.93, 5.98, 19.38], [4.41, 2.61, 19.71], [5.57, 1.46, 20.18], [2.24, 1.55, 20.38], [2.28, 4.23, 20.32], [4.56, 0.3, 20.91], [5.07, 4.7, 21.71], [6.68, 2.04, 21.33], [7.13, 6.55, 22.1], [2.51, 2.66, 22.54], [2.76, 5.08, 22.65], [6.04, 5.52, 22.87], [7.06, 4.44, 23.81], [3.91, 0.85, 24.14], [2.77, 2.13, 24.26], [5.92, 2.21, 23.7], [4.87, 6.37, 23.77], [3.85, 3.65, 24.29], [1.22, 1.43, 24.38], [9.35, 11.93, 7.03], [5.12, 13.34, 7.59], [7.35, 9.58, 8.26], [7.28, 12.11, 8.16], [3.98, 12.18, 8.05], [5.04, 10.84, 8.32], [2.85, 7.68, 8.66], [8.44, 8.84, 9.31], [5.11, 8.64, 9.41], [3.25, 12.81, 9.49], [2.82, 10.0, 9.88], [7.32, 12.0, 10.55], [7.36, 8.27, 10.54], [5.18, 10.28, 11.28], [4.72, 7.58, 11.68], [2.88, 11.69, 11.66], [6.2, 11.53, 11.77], [5.08, 12.73, 12.21], [2.66, 9.37, 12.57], [3.76, 8.13, 12.98], [7.15, 8.29, 13.04], [7.16, 10.94, 13.05], [2.68, 6.89, 13.41], [3.06, 11.82, 14.16], [4.92, 8.51, 14.2], [5.29, 13.45, 14.95], [7.52, 9.4, 15.31], [7.53, 12.04, 15.32], [4.22, 12.21, 15.38], [5.31, 10.96, 15.78], [2.86, 7.57, 16.2], [8.48, 8.82, 16.61], [5.09, 8.66, 16.67], [3.26, 12.79, 16.68], [2.85, 10.06, 17.04], [7.37, 11.9, 17.79], [7.32, 8.43, 17.83], [5.13, 10.28, 18.58], [4.71, 7.55, 18.94], [2.89, 11.68, 18.94], [6.21, 11.52, 19.01], [5.14, 12.78, 19.37], [2.65, 9.31, 19.78], [3.82, 8.17, 20.25], [7.2, 8.27, 20.26], [7.2, 11.05, 20.31], [2.92, 6.86, 20.83], [3.05, 11.59, 21.48], [5.06, 8.73, 21.31], [5.17, 13.29, 22.04], [7.44, 9.52, 22.42], [7.38, 12.09, 22.59], [3.94, 12.33, 22.72], [4.89, 11.22, 23.69], [3.15, 8.37, 23.36], [8.43, 9.13, 23.79], [5.37, 8.84, 23.74], [9.38, 13.21, 23.47], [8.41, 10.73, 24.43], [7.44, 7.94, 24.46], [2.5, 2.31, 43.28], [0.85, 0.62, 43.25], [0.85, 0.62, 40.91], [2.5, 2.31, 40.9], [2.5, 2.31, 38.51], [0.85, 0.62, 38.51], [0.85, 0.62, 36.1], [2.5, 2.31, 36.1], [2.5, 2.31, 33.7], [0.85, 0.62, 33.7], [0.85, 0.62, 31.29], [2.5, 2.31, 31.29], [2.51, 2.32, 28.88], [0.87, 0.66, 28.87], [0.88, 0.53, 26.45], [2.63, 2.34, 26.21], [5.85, 2.31, 43.28], [4.21, 0.62, 43.25], [4.21, 0.62, 40.91], [5.85, 2.31, 40.9], [5.85, 2.31, 38.51], [4.21, 0.62, 38.51], [4.21, 0.62, 36.1], [5.85, 2.31, 36.1], [5.85, 2.31, 33.7], [4.21, 0.62, 33.7], [4.21, 0.62, 31.29], [5.85, 2.31, 31.29], [5.87, 2.32, 28.85], [4.21, 0.66, 28.87], [4.26, 0.5, 26.5], [5.89, 2.32, 26.24], [5.78, 5.7, 43.28], [4.14, 4.01, 43.25], [4.14, 4.01, 40.91], [5.78, 5.7, 40.9], [5.78, 5.7, 38.51], [4.14, 4.01, 38.51], [4.14, 4.01, 36.1], [5.78, 5.7, 36.1], [5.78, 5.7, 33.7], [4.14, 4.01, 33.7], [4.14, 4.01, 31.29], [5.78, 5.7, 31.29], [5.78, 5.7, 28.93], [4.14, 3.98, 28.89], [4.18, 4.12, 26.47], [5.8, 5.72, 26.68], [2.43, 5.7, 43.28], [7.49, 4.01, 43.25], [7.49, 4.01, 40.91], [2.43, 5.7, 40.9], [2.43, 5.7, 38.51], [7.49, 4.01, 38.51], [7.49, 4.01, 36.1], [2.43, 5.7, 36.1], [2.43, 5.7, 33.7], [7.49, 4.01, 33.7], [7.49, 4.01, 31.29], [2.43, 5.7, 31.29], [2.42, 5.69, 28.91], [7.51, 3.98, 28.83], [7.46, 4.14, 26.37], [2.42, 5.7, 26.59], [5.71, 9.09, 43.28], [4.07, 7.4, 43.25], [4.07, 7.4, 40.91], [5.71, 9.09, 40.9], [5.71, 9.09, 38.51], [4.07, 7.4, 38.51], [4.07, 7.4, 36.1], [5.71, 9.09, 36.1], [5.71, 9.09, 33.7], [4.07, 7.4, 33.7], [4.07, 7.4, 31.29], [5.71, 9.09, 31.29], [5.68, 9.11, 28.9], [4.08, 7.4, 28.89], [4.02, 7.34, 26.53], [5.56, 9.12, 26.21], [2.36, 9.09, 43.28], [7.42, 7.4, 43.25], [7.43, 7.4, 40.91], [2.36, 9.09, 40.9], [2.36, 9.09, 38.51], [7.42, 7.4, 38.51], [7.42, 7.4, 36.1], [2.36, 9.09, 36.1], [2.36, 9.09, 33.7], [7.42, 7.4, 33.7], [7.42, 7.4, 31.29], [2.36, 9.09, 31.29], [2.36, 9.1, 28.9], [7.4, 7.42, 28.93], [7.44, 7.36, 26.59], [2.38, 9.05, 26.61], [5.65, 12.48, 43.28], [4.0, 10.79, 43.25], [4.0, 10.79, 40.91], [5.64, 12.48, 40.9], [5.65, 12.48, 38.51], [4.0, 10.79, 38.51], [4.0, 10.79, 36.1], [5.65, 12.48, 36.1], [5.65, 12.48, 33.7], [4.0, 10.79, 33.7], [4.0, 10.79, 31.29], [5.65, 12.48, 31.29], [5.64, 12.47, 28.89], [4.01, 10.78, 28.89], [3.91, 10.86, 26.37], [5.66, 12.47, 26.62], [9.0, 12.48, 43.28], [7.36, 10.79, 43.25], [7.36, 10.79, 40.91], [9.0, 12.48, 40.9], [9.0, 12.48, 38.51], [7.36, 10.79, 38.51], [7.36, 10.79, 36.1], [9.0, 12.48, 36.1], [9.0, 12.48, 33.7], [7.36, 10.79, 33.7], [7.36, 10.79, 31.29], [9.0, 12.48, 31.29], [9.01, 12.48, 28.92], [7.33, 10.77, 28.89], [7.35, 10.81, 26.51], [9.0, 12.51, 26.69]], "largest_force_eV_per_A": 0.072}, "notes_on_the_results": {"warnings": ["LaVO₄'s bare levels, and so the dipole, are those of its partly filled plane, and may be far from a real surface's. So may the line-up, where the crystals hardly bond.", "The joined cell has rearranged, moving an atom of O in LaVO₄ by 1.4 Å, and another search could end elsewhere."]}, "run_times": ["structure search with the learned potential PET-MAD and D3 (248 atoms): 571 s on 16 vCPUs (AMD EPYC).", "r²SCAN+rVV10 potentials and edges of a bulk crystal in our DFT code, 2 runs (2 to 24 atoms): 4 to 20 s each on 16 vCPUs (AMD EPYC).", "HSE06 band edges of a bulk crystal in our DFT code (24 atoms): 9 s on 60 vCPUs (AMD EPYC).", "HSE06 band edges of a bulk crystal in our DFT code (2 atoms): 9 s on 16 vCPUs (AMD EPYC).", "r²SCAN+rVV10 relaxation of a slab in our DFT code, 3 runs (120 to 248 atoms): 125 to 3,205 s each on 16 vCPUs (AMD EPYC).", "r²SCAN+rVV10 single point of a slab in our DFT code, 3 runs (120 to 248 atoms): 72 to 413 s each on 16 vCPUs (Intel Xeon)."]}